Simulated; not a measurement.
{"subject": "Diffusion of the Al interstitial, at charge +3, along the (10-14) twin boundary of Al2O3 (corundum)", "series": ["Interstitials diffusing along the (10-14) twin boundary of Al2O3 (corundum), in which the moving element or its charge changes", "Diffusion of the Al interstitial, at charge +3, along grain boundaries of Al2O3 (corundum), in which the boundary changes"], "method": "Plane-wave PAW r²SCAN, at a cutoff of 540 eV, with no spin–orbit coupling, zero-point energy, tunnelling or entropy. The periodic cell has 240 sites and one defect, 8.5 Å from its images. Its size is fixed, as are the atoms at its second boundary, 15.6 Å away. The perfect crystal's cell has 270 sites, and meshes that are about as dense. A learned potential proposed the defect's forms and the hops between them, some of several atoms at once, within about 4.5 Å of the boundary. An optimiser of ours then relaxed on r²SCAN's forces the forms that might be lowest, and the forms and saddles of the lowest routes, aiming at 0.03 eV/Å, on 3 k-points and with a Gaussian smearing of 0.01 eV. Those runs had no spin. Hops in which atoms pass from site to site in a ring round the cell were left out. Each relaxed hop was traced from end to end, in steps that move no atom by more than about 0.7 Å, so a short one may have no points but its ends and its top. No frequencies were calculated. Each energy is a single point on 3 k-points, with a search for lower electronic states, extrapolated from a smearing of 0.01 eV. In the hybrids that search is the program's lighter one. The other methods are such single points on r²SCAN's deciding structures, on 3 k-points, scaled to their own volume of Al2O3: HSE06 (510 eV, lengths × 0.9986), DD-PBE0 (510 eV, lengths × 0.9956) and PBEsol (510 eV, lengths × 1.0026). Lengths, charges and moments are r²SCAN's. DD-PBE0 is a dielectric-dependent hybrid, whose share of exact exchange, 0.322, is one over r²SCAN's electronic permittivity of the host. The cell's charge is fixed, on a uniform background, with no correction for its images. Levels are means over the k-points, counted from the perfect crystal's valence edge. One with little share near the defect is the host's. The cell's charge bends the bands, and so shifts them by tenths of an eV or more. A route is a chain of hops that carries the defect on without end, at least partly along the named direction, and its migration barrier is its highest point over that defect's lowest form. Of the host's atoms only Al was sent from site to site, so forms and routes with antisites weren't sought, though any that turned up count. They could raise or lower the barrier. The clean boundary has the crystal's composition, and a strongly bound defect may mean that a real one doesn't. Each migration barrier counts from the lowest state in its own cell, so where the boundary binds the mover it can have a higher one than the crystal and still carry more.", "known_errors": "In random cases with a gap, a second search, twice as hard and on another potential, changed the easiest direction's value by 0.14 eV on average (10% of the mean value), and by over 0.1 eV in 2 of 12, and the other direction's by 0.05 eV on average (3% of the mean value), and by over 0.1 eV in 1 of 10. In tests, mostly of metals' grain boundaries, a new search in a cell of about twice the area changed the easiest direction's value by 0.15 eV on average (8% of the mean value), and by over 0.1 eV in 7 of 12, and the other direction's by 0.13 eV on average (6% of the mean value), and by over 0.1 eV in 3 of 11. One ordered boundary or interface at 0 K isn't a real one, which is more disordered and has many routes.", "lab_check": "This sort missed its lab check, of migration barriers in oxides. The mean error of r²SCAN was 2.69 eV for 6 measured activation energies, none in HfO₂ (75% of their size, with all of ours too low). Differences between movers in one oxide were off by 2.33 eV, or 166% of their measured size. A measured one can include the cost of forming the defect, which a migration barrier doesn't.", "clean_boundary": {"method": "r²SCAN", "crystal": "corundum", "disorientation_deg": 94.29, "energy_J_m2": 1.953, "excess_volume_A": 0.11, "roomiest_hole_radius_A": 1.94, "roomiest_hole_radius_in_the_bulk_A": 1.93, "repeat_in_coincidence_cells": 1, "found_by": "A search of 707 trials on interatomic potentials, ranked by the learned PET-MAD, varied the grains' slide, the boundary's number of atoms and its repeat, at the crystal's composition. r²SCAN relaxed the lowest candidates, and this is the lowest of those that ended soundly, or the simplest that ties with it.", "electron's_potential_in_the_upper_grain_over_the_lower_eV": 0.24}, "gap_of_the_perfect_crystal_eV": {"r²SCAN": 7.15, "HSE06": 8.17, "DD-PBE0": 9.82, "PBEsol": 6.04}, "doubts": ["Some of these results are doubtful; see the notes after them."], "in_the_perfect_crystal": [{"defect": "the Al interstitial", "searched": {"PET-MAD": {"starts": 78, "forms": 4, "paths": 97}, "r²SCAN": {"forms": 4, "paths": 2}}, "forms": [{"form": "A", "Al_atom_farthest_off_a_site": {"neighbours_A": {"O": [1.85, 1.85, 1.85, 1.85, 1.85, 1.85]}, "next_atom_beyond_those_A": 2.31, "Voronoi_volume_A3": 6.2, "from_the_nearest_Al_site_A": 1.92, "Bader_charge_e": 2.58}, "host_atoms_well_off_their_sites": 1, "levels": {"r²SCAN": {"highest_filled": {"eV": -0.08, "share_near_the_defect": 0.0}, "lowest_empty": {"eV": 7.38, "share_near_the_defect": 0.19}}, "HSE06": {"highest_filled": {"eV": -0.09, "share_near_the_defect": 0.0}, "lowest_empty": {"eV": 8.41, "share_near_the_defect": 0.19}}}, "over_the_lowest_form_eV": {"r²SCAN": 0.0}}, {"form": "B", "Al_atom_farthest_off_a_site": {"neighbours_A": {"O": [1.82, 1.82, 1.82, 1.92, 1.92, 1.92]}, "next_atom_beyond_those_A": 2.33, "Voronoi_volume_A3": 6.4, "from_the_nearest_Al_site_A": 1.77, "Bader_charge_e": 2.58}, "host_atoms_well_off_their_sites": 2, "levels": {"r²SCAN": {"highest_filled": {"eV": -0.08, "share_near_the_defect": 0.02}, "lowest_empty": {"eV": 7.33, "share_near_the_defect": 0.19}}}, "over_the_lowest_form_eV": {"r²SCAN": 1.07}}, {"form": "C", "Al_atom_farthest_off_a_site": {"neighbours_A": {"O": [1.66, 1.67, 1.77, 1.83]}, "next_atom_beyond_those_A": 2.31, "Voronoi_volume_A3": 7.4, "from_the_nearest_Al_site_A": 1.63, "Bader_charge_e": 2.54}, "host_atoms_well_off_their_sites": 2, "levels": {"r²SCAN": {"highest_filled": {"eV": -0.08, "share_near_the_defect": 0.01}, "lowest_empty": {"eV": 5.92, "share_near_the_defect": 0.85}}}, "over_the_lowest_form_eV": {"r²SCAN": 4.36}}, {"form": "D", "Al_atom_farthest_off_a_site": {"neighbours_A": {"O": [1.68, 1.69, 1.7, 1.9, 1.96]}, "next_atom_beyond_those_A": 2.26, "Voronoi_volume_A3": 6.4, "from_the_nearest_Al_site_A": 1.75, "Bader_charge_e": 2.54}, "host_atoms_well_off_their_sites": 1, "levels": {"r²SCAN": {"highest_filled": {"eV": -0.08, "share_near_the_defect": 0.0}, "lowest_empty": {"eV": 6.8, "share_near_the_defect": 0.51}}}, "over_the_lowest_form_eV": {"r²SCAN": 4.43}}], "main_hops": [{"hop": 1, "between_forms": ["A", "B"], "atoms_that_move_A": [["Al", 1.16]], "Al_at_the_top": {"neighbours_A": {"O": [1.74, 1.74, 1.74]}, "next_atom_beyond_those_A": 2.42, "Voronoi_volume_A3": 8.4, "Bader_charge_e": 2.57}, "levels": {"r²SCAN": {"highest_filled": {"eV": -0.09, "share_near_the_defect": 0.04}, "lowest_empty": {"eV": 7.24, "share_near_the_defect": 0.44}}}, "top_over_its_two_ends_eV": {"r²SCAN": [1.13, 0.07]}, "top_over_the_lowest_form_eV": {"r²SCAN": 1.13}}, {"hop": 2, "between_forms": ["B", "B"], "atoms_that_move_A": [["Al", 1.25]], "Al_at_the_top": {"neighbours_A": {"O": [1.67, 1.67, 1.67]}, "next_atom_beyond_those_A": 2.75, "Voronoi_volume_A3": 8.6, "Bader_charge_e": 2.55}, "levels": {"r²SCAN": {"highest_filled": {"eV": -0.09, "share_near_the_defect": 0.02}, "lowest_empty": {"eV": 7.1, "share_near_the_defect": 0.58}}, "HSE06": {"highest_filled": {"eV": -0.1, "share_near_the_defect": 0.02}, "lowest_empty": {"eV": 8.11, "share_near_the_defect": 0.58}}}, "top_over_its_two_ends_eV": {"r²SCAN": [0.35, 0.35]}, "top_over_the_lowest_form_eV": {"r²SCAN": 1.42}}], "lowest_route_in_any_direction": {"hops_in_a_repeat": 6, "repeat_A": 13.0, "highest_hop": 2, "migration_barrier_eV": {"r²SCAN": 1.42, "HSE06": 1.39, "DD-PBE0": 1.45, "PBEsol": 1.35}}}], "at_the_boundary": [{"defect": "the Al interstitial", "searched": {"PET-MAD": {"starts": 195, "forms": 61, "paths": 194}, "r²SCAN": {"forms": 22, "paths": 12, "further_tops_looked_at": 60}}, "forms": [{"form": "A", "Al_atom_farthest_off_a_site": {"height_A": 3.79, "neighbours_A": {"O": [1.84, 1.85, 1.85, 1.86, 1.87, 1.87]}, "next_atom_beyond_those_A": 2.33, "Voronoi_volume_A3": 6.3, "from_the_nearest_Al_site_A": 1.93, "Bader_charge_e": 2.58}, "host_atoms_well_off_their_sites": 1, "levels": {"r²SCAN": {"highest_filled": {"eV": 0.74, "share_near_the_defect": 0.0}, "lowest_empty": {"eV": 5.83, "share_near_the_defect": 0.13}}, "HSE06": {"highest_filled": {"eV": 0.7, "share_near_the_defect": 0.0}, "lowest_empty": {"eV": 6.84, "share_near_the_defect": 0.13}}}, "over_the_lowest_form_eV": {"r²SCAN": 0.0}}, {"form": "B", "Al_atom_farthest_off_a_site": {"height_A": 3.76, "neighbours_A": {"O": [1.81, 1.84, 1.85, 1.86, 1.89, 1.9]}, "next_atom_beyond_those_A": 2.34, "Voronoi_volume_A3": 6.3, "from_the_nearest_Al_site_A": 1.91, "Bader_charge_e": 2.58}, "host_atoms_well_off_their_sites": 2, "levels": {"r²SCAN": {"highest_filled": {"eV": 0.74, "share_near_the_defect": 0.0}, "lowest_empty": {"eV": 6.07, "share_near_the_defect": 0.09}}}, "over_the_lowest_form_eV": {"r²SCAN": 0.3}}, {"form": "C", "Al_atom_farthest_off_a_site": {"height_A": 3.74, "neighbours_A": {"O": [1.83, 1.83, 1.85, 1.87, 1.89, 1.9]}, "next_atom_beyond_those_A": 2.36, "Voronoi_volume_A3": 6.3, "from_the_nearest_Al_site_A": 1.87, "Bader_charge_e": 2.58}, "host_atoms_well_off_their_sites": 2, "levels": {"r²SCAN": {"highest_filled": {"eV": 0.78, "share_near_the_defect": 0.0}, "lowest_empty": {"eV": 6.05, "share_near_the_defect": 0.12}}}, "over_the_lowest_form_eV": {"r²SCAN": 0.47}}, {"form": "D", "Al_atom_farthest_off_a_site": {"height_A": 1.52, "neighbours_A": {"O": [1.81, 1.83, 1.85, 1.88, 1.95, 1.96]}, "next_atom_beyond_those_A": 2.44, "Voronoi_volume_A3": 6.6, "from_the_nearest_Al_site_A": 1.76, "Bader_charge_e": 2.58}, "host_atoms_well_off_their_sites": 2, "levels": {"r²SCAN": {"highest_filled": {"eV": 0.97, "share_near_the_defect": 0.0}, "lowest_empty": {"eV": 5.94, "share_near_the_defect": 0.34}}}, "over_the_lowest_form_eV": {"r²SCAN": 0.69}}, {"form": "E", "Al_atom_farthest_off_a_site": {"height_A": 1.44, "neighbours_A": {"O": [1.82, 1.84, 1.84, 1.87, 1.88, 1.97]}, "next_atom_beyond_those_A": 2.34, "Voronoi_volume_A3": 6.4, "from_the_nearest_Al_site_A": 1.87, "Bader_charge_e": 2.58}, "host_atoms_well_off_their_sites": 1, "levels": {"r²SCAN": {"highest_filled": {"eV": 0.88, "share_near_the_defect": 0.0}, "lowest_empty": {"eV": 5.24, "share_near_the_defect": 0.41}}}, "over_the_lowest_form_eV": {"r²SCAN": 0.72}}, {"form": "F", "Al_atom_farthest_off_a_site": {"height_A": 3.97, "neighbours_A": {"O": [1.82, 1.84, 1.86, 1.86, 1.86, 1.88]}, "next_atom_beyond_those_A": 2.33, "Voronoi_volume_A3": 6.2, "from_the_nearest_Al_site_A": 1.87, "Bader_charge_e": 2.58}, "host_atoms_well_off_their_sites": 1, "levels": {"r²SCAN": {"highest_filled": {"eV": 1.07, "share_near_the_defect": 0.0}, "lowest_empty": {"eV": 5.93, "share_near_the_defect": 0.1}}}, "over_the_lowest_form_eV": {"r²SCAN": 0.85}}, {"form": "G", "Al_atom_farthest_off_a_site": {"height_A": 1.45, "neighbours_A": {"O": [1.79, 1.82, 1.85, 1.86, 1.89, 2.01]}, "next_atom_beyond_those_A": 2.35, "Voronoi_volume_A3": 6.4, "from_the_nearest_Al_site_A": 1.85, "Bader_charge_e": 2.58}, "host_atoms_well_off_their_sites": 2, "levels": {"r²SCAN": {"highest_filled": {"eV": 0.79, "share_near_the_defect": 0.0}, "lowest_empty": {"eV": 5.7, "share_near_the_defect": 0.4}}}, "over_the_lowest_form_eV": {"r²SCAN": 0.88}}, {"form": "H", "Al_atom_farthest_off_a_site": {"height_A": 3.79, "neighbours_A": {"O": [1.8, 1.81, 1.84, 1.87, 1.91, 2.03]}, "next_atom_beyond_those_A": 2.39, "Voronoi_volume_A3": 6.5, "from_the_nearest_Al_site_A": 1.83, "Bader_charge_e": 2.58}, "host_atoms_well_off_their_sites": 3, "levels": {"r²SCAN": {"highest_filled": {"eV": 0.79, "share_near_the_defect": 0.0}, "lowest_empty": {"eV": 5.85, "share_near_the_defect": 0.18}}}, "over_the_lowest_form_eV": {"r²SCAN": 0.91}}, {"form": "I", "Al_atom_farthest_off_a_site": {"height_A": 1.45, "neighbours_A": {"O": [1.75, 1.8, 1.81, 1.81, 1.91]}, "next_atom_beyond_those_A": 2.32, "Voronoi_volume_A3": 7.1, "from_the_nearest_Al_site_A": 1.91, "Bader_charge_e": 2.55}, "host_atoms_well_off_their_sites": 1, "levels": {"r²SCAN": {"highest_filled": {"eV": 0.77, "share_near_the_defect": 0.0}, "lowest_empty": {"eV": 4.03, "share_near_the_defect": 0.76}}}, "over_the_lowest_form_eV": {"r²SCAN": 1.29}}, {"form": "J", "Al_atom_farthest_off_a_site": {"height_A": 0.62, "neighbours_A": {"O": [1.72, 1.74, 1.81, 1.82, 1.85]}, "next_atom_beyond_those_A": 2.4, "Voronoi_volume_A3": 6.9, "from_the_nearest_Al_site_A": 1.81, "Bader_charge_e": 2.57}, "host_atoms_well_off_their_sites": 1, "levels": {"r²SCAN": {"highest_filled": {"eV": 0.88, "share_near_the_defect": 0.0}, "lowest_empty": {"eV": 5.14, "share_near_the_defect": 0.42}}}, "over_the_lowest_form_eV": {"r²SCAN": 1.47}}, {"form": "K", "Al_atom_farthest_off_a_site": {"height_A": 1.04, "neighbours_A": {"O": [1.69, 1.71, 1.74, 1.92, 1.93]}, "next_atom_beyond_those_A": 2.37, "Voronoi_volume_A3": 7.2, "from_the_nearest_Al_site_A": 1.73, "Bader_charge_e": 2.56}, "host_atoms_well_off_their_sites": 1, "levels": {"r²SCAN": {"highest_filled": {"eV": 0.77, "share_near_the_defect": 0.0}, "lowest_empty": {"eV": 4.81, "share_near_the_defect": 0.68}}}, "over_the_lowest_form_eV": {"r²SCAN": 2.04}}], "main_hops": [{"hop": 1, "between_forms": ["H", "A"], "atoms_that_move_A": [["Al", 1.32], ["Al", 1.19]], "Al_at_the_top": {"height_A": 0.83, "neighbours_A": {"O": [1.81, 1.85, 1.86, 1.91]}, "next_atom_beyond_those_A": 2.26, "Voronoi_volume_A3": 8.1, "Bader_charge_e": 2.58}, "levels": {"r²SCAN": {"highest_filled": {"eV": 0.77, "share_near_the_defect": 0.0}, "lowest_empty": {"eV": 5.84, "share_near_the_defect": 0.72}}}, "top_over_its_two_ends_eV": {"r²SCAN": [0.15, 1.06]}, "top_over_the_lowest_form_eV": {"r²SCAN": 1.06}}, {"hop": 2, "between_forms": ["G", "E"], "atoms_that_move_A": [["Al", 1.28]], "Al_at_the_top": {"height_A": 3.03, "neighbours_A": {"O": [1.72, 1.74, 1.75]}, "next_atom_beyond_those_A": 2.43, "Voronoi_volume_A3": 8.6, "Bader_charge_e": 2.57}, "levels": {"r²SCAN": {"highest_filled": {"eV": 0.82, "share_near_the_defect": 0.0}, "lowest_empty": {"eV": 5.47, "share_near_the_defect": 0.52}}}, "top_over_its_two_ends_eV": {"r²SCAN": [0.51, 0.66]}, "top_over_the_lowest_form_eV": {"r²SCAN": 1.39}}, {"hop": 3, "between_forms": ["C", "G"], "atoms_that_move_A": [["Al", 1.62]], "Al_at_the_top": {"height_A": 1.26, "neighbours_A": {"O": [1.65, 1.67, 1.72]}, "next_atom_beyond_those_A": 2.52, "Voronoi_volume_A3": 8.9, "Bader_charge_e": 2.56}, "levels": {"r²SCAN": {"highest_filled": {"eV": 0.78, "share_near_the_defect": 0.0}, "lowest_empty": {"eV": 5.65, "share_near_the_defect": 0.64}}}, "top_over_its_two_ends_eV": {"r²SCAN": [1.1, 0.69]}, "top_over_the_lowest_form_eV": {"r²SCAN": 1.57}}, {"hop": 4, "between_forms": ["H", "E"], "atoms_that_move_A": [["Al", 1.74], ["Al", 1.23]], "Al_at_the_top": {"height_A": 3.11, "neighbours_A": {"O": [1.69, 1.72, 1.75]}, "next_atom_beyond_those_A": 2.38, "Voronoi_volume_A3": 8.5, "Bader_charge_e": 2.57}, "levels": {"r²SCAN": {"highest_filled": {"eV": 0.76, "share_near_the_defect": 0.0}, "lowest_empty": {"eV": 5.46, "share_near_the_defect": 0.65}}, "HSE06": {"highest_filled": {"eV": 0.72, "share_near_the_defect": 0.0}, "lowest_empty": {"eV": 6.46, "share_near_the_defect": 0.65}}}, "top_over_its_two_ends_eV": {"r²SCAN": [1.11, 1.3]}, "top_over_the_lowest_form_eV": {"r²SCAN": 2.02}}, {"hop": 5, "between_forms": ["J", "K"], "atoms_that_move_A": [["O", 0.73]], "O_at_the_top": {"height_A": 1.19, "neighbours_A": {"Al": [1.88, 1.98, 2.06, 2.21]}, "next_atom_beyond_those_A": 2.45, "Voronoi_volume_A3": 10.3, "Bader_charge_e": -1.71}, "levels": {"r²SCAN": {"highest_filled": {"eV": 0.83, "share_near_the_defect": 0.0}, "lowest_empty": {"eV": 4.93, "share_near_the_defect": 0.76}}}, "top_over_its_two_ends_eV": {"r²SCAN": [0.7, 0.12]}, "top_over_the_lowest_form_eV": {"r²SCAN": 2.16}}, {"hop": 6, "between_forms": ["I", "J"], "atoms_that_move_A": [["Al", 1.78], ["O", 0.83]], "Al_at_the_top": {"height_A": 0.89, "neighbours_A": {"O": [1.8, 1.82, 1.87, 1.9]}, "next_atom_beyond_those_A": 2.1, "Voronoi_volume_A3": 7.0, "Bader_charge_e": 2.58}, "levels": {"r²SCAN": {"highest_filled": {"eV": 0.89, "share_near_the_defect": 0.0}, "lowest_empty": {"eV": 5.4, "share_near_the_defect": 0.48}}}, "top_over_its_two_ends_eV": {"r²SCAN": [0.88, 0.7]}, "top_over_the_lowest_form_eV": {"r²SCAN": 2.17}}, {"hop": 7, "between_forms": ["I", "E"], "atoms_that_move_A": [["Al", 2.3], ["Al", 1.74]], "Al_at_the_top": {"height_A": 1.07, "neighbours_A": {"O": [1.72, 1.76, 1.81, 1.92]}, "next_atom_beyond_those_A": 2.37, "Voronoi_volume_A3": 7.7, "Bader_charge_e": 2.56}, "levels": {"r²SCAN": {"highest_filled": {"eV": 0.85, "share_near_the_defect": 0.0}, "lowest_empty": {"eV": 4.9, "share_near_the_defect": 0.81}}, "HSE06": {"highest_filled": {"eV": 0.81, "share_near_the_defect": 0.0}, "lowest_empty": {"eV": 5.9, "share_near_the_defect": 0.81}}}, "top_over_its_two_ends_eV": {"r²SCAN": [1.0, 1.57]}, "top_over_the_lowest_form_eV": {"r²SCAN": 2.29}}, {"hop": 8, "between_forms": ["I", "K"], "atoms_that_move_A": [["Al", 1.51]], "Al_at_the_top": {"height_A": 1.18, "neighbours_A": {"O": [1.7, 1.73, 1.83, 1.86]}, "next_atom_beyond_those_A": 2.11, "Voronoi_volume_A3": 7.0, "Bader_charge_e": 2.57}, "levels": {"r²SCAN": {"highest_filled": {"eV": 0.77, "share_near_the_defect": 0.0}, "lowest_empty": {"eV": 5.03, "share_near_the_defect": 0.72}}, "HSE06": {"highest_filled": {"eV": 0.73, "share_near_the_defect": 0.0}, "lowest_empty": {"eV": 6.04, "share_near_the_defect": 0.71}}}, "top_over_its_two_ends_eV": {"r²SCAN": [1.06, 0.31]}, "top_over_the_lowest_form_eV": {"r²SCAN": 2.35}}], "lowest_route_along_[-12-10]": {"hops_in_a_repeat": 10, "repeat_A": {"[-12-10]": 4.76, "[-2021]": 7.0}, "highest_hop": 8, "migration_barrier_eV": {"r²SCAN": 2.35, "HSE06": 2.38, "DD-PBE0": 2.46, "PBEsol": 2.3}}, "lowest_route_along_[-2021]": {"hops_in_a_repeat": 10, "repeat_A": {"[-12-10]": 0.0, "[-2021]": 7.0}, "highest_hop": 4, "migration_barrier_eV": {"r²SCAN": 2.02, "HSE06": 2.02, "DD-PBE0": 2.06, "PBEsol": 1.87}}}], "result": {"in the perfect crystal": {"migration_barrier_eV": {"r²SCAN": 1.42, "HSE06": 1.39, "DD-PBE0": 1.45, "PBEsol": 1.35}}, "along [-12-10]": {"migration_barrier_eV": {"r²SCAN": 2.35, "HSE06": 2.38, "DD-PBE0": 2.46, "PBEsol": 2.3}}, "along [-2021]": {"migration_barrier_eV": {"r²SCAN": 2.02, "HSE06": 2.02, "DD-PBE0": 2.06, "PBEsol": 1.87}}, "easiest_direction_less_the_perfect_crystal_eV": {"r²SCAN": 0.61, "HSE06": 0.62, "DD-PBE0": 0.62, "PBEsol": 0.52}, "agreement": "The methods agree on the sign. In r²SCAN, HSE06, DD-PBE0 and PBEsol the migration barrier is higher along the boundary. They span 0.10 eV, or 16% of the largest. A charged cell gives no segregation energy, so this doesn't say whether the boundary carries more or less than the crystal. A barrier can be higher only because the defect is bound.", "log10_rates": {"about": "The common logarithm of (kT/h) exp(−E/kT), per second, with that migration barrier as E. The prefactor is assumed, and entropies and correlation are left out, so it may be off by a few powers of ten. It's for a defect that is already there.", "at_400_C": {"easiest direction": {"r²SCAN": -2.0, "HSE06": -2.0, "DD-PBE0": -2.3, "PBEsol": -0.9, "spread": 1.4}, "perfect crystal": {"r²SCAN": 2.5, "HSE06": 2.7, "DD-PBE0": 2.3, "PBEsol": 3.0, "spread": 0.7}}, "at_1000_C": {"easiest direction": {"r²SCAN": 5.4, "HSE06": 5.4, "DD-PBE0": 5.3, "PBEsol": 6.0, "spread": 0.7}, "perfect crystal": {"r²SCAN": 7.8, "HSE06": 7.9, "DD-PBE0": 7.7, "PBEsol": 8.1, "spread": 0.4}}}}, "structures": {"of": "the Al interstitial, at the boundary, relaxed in r²SCAN", "cell_A": [[4.7595, 6.9977, 0.0], [-4.7595, 6.9977, 0.0], [0.0, -3.3364, 30.8349]], "boundary_at_z_A": 15.42, "symbols": "O O O O O O O O O O O O O O O O O O O O Al Al Al Al Al Al Al Al O O O O O O O O O O O O O O O O O O O O O O O O O O O O O O O O O O O O O O O O O O O O O O O O O O O O O O O O O O O O O O O O O O O O O O O O O O O O O O O O O O O O O O O O O O O O O O O O O O O O O O O O O O O O O O O O O O O O O O O O O O O O Al Al Al Al Al Al Al Al Al Al Al Al Al Al Al Al Al Al Al Al Al Al Al Al Al Al Al Al Al Al Al Al Al Al Al Al Al Al Al Al Al Al Al Al Al Al Al Al Al Al Al Al Al Al Al Al Al Al Al Al Al Al Al Al Al Al Al Al Al Al Al Al Al Al Al Al Al Al Al Al Al Al Al Al Al Al Al Al Al", "lowest_form_A": [[2.9, 0.32, 0.64], [4.24, 3.82, 0.64], [2.08, 2.87, 1.11], [0.3, 6.37, 1.11], [1.92, 0.15, 28.7], [0.46, 3.65, 28.7], [2.64, -2.22, 29.34], [4.5, 1.28, 29.34], [1.94, 2.03, 30.24], [0.44, -1.47, 30.24], [2.9, 7.32, 0.64], [4.24, 10.82, 0.64], [2.08, 9.86, 1.11], [0.3, 13.36, 1.11], [1.92, 7.15, 28.7], [0.46, 10.65, 28.7], [2.64, 4.78, 29.34], [4.5, 8.28, 29.34], [1.94, 9.03, 30.24], [0.44, 5.53, 30.24], [3.57, 1.97, 0.23], [3.57, 5.47, 0.23], [1.02, 0.33, 30.48], [1.36, -3.17, 30.48], [3.57, 8.96, 0.23], [3.57, 12.46, 0.23], [1.02, 7.33, 30.48], [1.36, 3.83, 30.48], [4.3, 1.84, 2.04], [2.85, 5.34, 2.04], [0.48, 4.11, 3.0], [1.9, 0.61, 3.0], [4.51, -0.41, 3.76], [2.64, 3.09, 3.76], [0.46, 2.12, 4.55], [1.92, 5.62, 4.55], [2.85, 0.86, 5.53], [4.3, 4.36, 5.53], [0.27, -0.13, 6.3], [2.12, 3.37, 6.3], [4.3, 2.38, 7.1], [2.85, 5.88, 7.1], [0.47, 4.62, 8.07], [1.93, 1.12, 8.07], [4.51, 0.13, 8.85], [2.65, 3.63, 8.85], [1.92, -0.86, 9.64], [0.48, 2.64, 9.64], [4.31, 4.88, 10.61], [2.85, 1.38, 10.6], [0.26, 0.41, 11.4], [2.13, 3.92, 11.4], [4.28, 2.89, 12.16], [2.9, -0.62, 12.15], [0.48, 5.16, 13.12], [1.92, 1.65, 13.08], [2.7, 4.16, 14.08], [4.45, 0.67, 14.05], [1.84, -0.33, 14.47], [0.57, 3.17, 14.55], [2.78, 1.65, 15.76], [4.33, 5.16, 15.8], [2.1, -0.96, 16.67], [0.15, 2.51, 16.75], [2.82, 3.54, 17.35], [4.35, 0.08, 17.34], [1.9, 1.25, 18.4], [0.31, 4.7, 18.38], [4.5, 2.26, 19.22], [2.75, -1.32, 19.21], [0.46, -0.25, 19.95], [1.9, 3.22, 19.94], [4.28, 4.48, 20.97], [2.85, 0.99, 20.96], [0.3, 1.9, 21.79], [2.12, -1.53, 21.75], [2.84, 2.95, 22.52], [4.3, -0.57, 22.51], [1.92, 0.7, 23.53], [0.44, 4.19, 23.49], [4.48, 1.7, 24.31], [2.64, -1.79, 24.33], [0.44, -0.81, 25.08], [1.92, 2.69, 25.08], [4.3, 3.94, 26.09], [2.84, 0.44, 26.1], [0.27, 1.44, 26.86], [2.11, -2.06, 26.85], [2.82, 2.44, 27.65], [4.32, -1.06, 27.65], [4.3, 8.84, 2.04], [2.85, 12.34, 2.04], [0.48, 11.1, 3.0], [1.9, 7.61, 3.0], [4.51, 6.59, 3.76], [2.64, 10.09, 3.76], [0.46, 9.12, 4.55], [1.92, 12.62, 4.55], [2.85, 7.86, 5.53], [4.3, 11.36, 5.53], [0.27, 6.87, 6.3], [2.12, 10.37, 6.3], [4.3, 9.37, 7.1], [2.85, 12.87, 7.1], [0.47, 11.62, 8.07], [1.93, 8.12, 8.07], [4.5, 7.13, 8.85], [2.65, 10.63, 8.85], [1.92, 6.14, 9.64], [0.48, 9.64, 9.64], [4.32, 11.87, 10.62], [2.85, 8.38, 10.62], [0.28, 7.41, 11.4], [2.13, 10.91, 11.4], [4.28, 9.89, 12.19], [2.88, 6.39, 12.18], [0.46, 12.15, 13.09], [1.93, 8.66, 13.12], [2.69, 11.13, 14.08], [4.42, 7.67, 14.14], [1.85, 6.7, 14.57], [0.52, 10.19, 14.53], [2.76, 8.73, 15.83], [4.31, 12.18, 15.71], [2.1, 5.92, 16.73], [0.2, 9.46, 16.69], [2.8, 10.64, 17.56], [4.27, 7.05, 17.35], [1.92, 8.29, 18.43], [0.44, 11.78, 18.42], [4.34, 9.32, 19.27], [2.62, 5.74, 19.22], [0.45, 6.7, 19.96], [2.02, 10.3, 20.02], [4.29, 11.38, 20.86], [2.79, 7.93, 21.01], [0.29, 8.97, 21.75], [2.11, 5.45, 21.78], [2.85, 9.93, 22.62], [4.3, 6.42, 22.54], [1.89, 7.67, 23.55], [0.47, 11.19, 23.52], [4.5, 8.69, 24.35], [2.64, 5.19, 24.32], [0.44, 6.17, 25.08], [1.92, 9.68, 25.1], [4.3, 10.94, 26.09], [2.83, 7.44, 26.1], [0.26, 8.43, 26.85], [2.11, 4.94, 26.85], [2.82, 9.43, 27.65], [4.32, 5.93, 27.65], [3.57, 0.16, 2.32], [3.58, 3.66, 2.32], [1.19, 2.3, 2.69], [1.2, 5.8, 2.69], [1.2, 0.43, 4.79], [1.19, 3.93, 4.79], [3.58, 2.54, 5.26], [3.57, 6.04, 5.26], [3.58, 0.69, 7.32], [3.58, 4.19, 7.32], [1.2, -0.7, 7.77], [1.2, 2.8, 7.77], [1.2, 4.45, 9.84], [1.2, 0.95, 9.83], [3.58, -0.45, 10.3], [3.58, 3.06, 10.3], [3.57, 4.7, 12.4], [3.58, 1.2, 12.37], [1.24, -0.21, 12.74], [1.19, 3.32, 12.79], [1.2, 5.03, 14.86], [1.22, 1.49, 14.8], [3.73, 3.36, 15.48], [3.38, -0.07, 15.34], [3.56, 1.73, 17.63], [3.6, -1.56, 17.36], [1.13, -0.42, 18.09], [1.24, 3.04, 18.07], [1.22, 1.42, 20.26], [1.13, -2.03, 20.29], [3.57, 2.79, 20.75], [3.57, -0.65, 20.78], [3.57, 1.14, 22.85], [3.54, -2.36, 22.9], [1.2, 2.5, 23.33], [1.19, -0.99, 23.33], [1.19, 0.86, 25.42], [1.18, -2.64, 25.41], [3.57, 2.25, 25.88], [3.56, -1.25, 25.89], [3.58, -2.88, 27.96], [3.56, 0.62, 27.96], [1.18, 1.97, 28.41], [1.2, -1.53, 28.4], [3.57, 7.16, 2.32], [3.58, 10.66, 2.32], [1.19, 9.29, 2.69], [1.2, 12.79, 2.69], [1.2, 7.43, 4.79], [1.19, 10.93, 4.79], [3.58, 9.54, 5.26], [3.57, 13.04, 5.26], [3.58, 7.68, 7.32], [3.58, 11.18, 7.32], [1.2, 6.3, 7.77], [1.2, 9.8, 7.77], [1.2, 11.45, 9.84], [1.2, 7.95, 9.84], [3.57, 6.56, 10.3], [3.58, 10.05, 10.3], [3.59, 11.68, 12.39], [3.58, 8.19, 12.41], [1.22, 6.82, 12.8], [1.18, 10.31, 12.79], [1.14, 12.01, 14.83], [1.21, 8.54, 14.86], [3.77, 10.31, 15.4], [3.4, 6.85, 15.51], [3.52, 8.7, 17.61], [3.54, 5.22, 17.65], [1.21, 6.6, 18.14], [1.08, 10.06, 18.12], [1.16, 8.38, 20.26], [1.26, 4.92, 20.29], [3.57, 9.55, 21.03], [3.56, 6.27, 20.76], [3.56, 8.01, 23.0], [3.57, 4.62, 22.86], [1.17, 9.5, 23.34], [1.18, 5.98, 23.33], [1.18, 7.85, 25.41], [1.19, 4.36, 25.41], [3.56, 9.25, 25.9], [3.56, 5.74, 25.88], [3.58, 4.12, 27.96], [3.56, 7.62, 27.96], [1.18, 8.96, 28.4], [1.2, 5.47, 28.4], [-1.22, 4.0, 19.21]], "top_of_the_easiest_route_A": [[2.9, 0.32, 0.64], [4.24, 3.82, 0.64], [2.08, 2.87, 1.11], [0.3, 6.37, 1.11], [1.92, 0.15, 28.7], [0.46, 3.65, 28.7], [2.64, -2.22, 29.34], [4.5, 1.28, 29.34], [1.94, 2.03, 30.24], [0.44, -1.47, 30.24], [2.9, 7.32, 0.64], [4.24, 10.82, 0.64], [2.08, 9.86, 1.11], [0.3, 13.36, 1.11], [1.92, 7.15, 28.7], [0.46, 10.65, 28.7], [2.64, 4.78, 29.34], [4.5, 8.28, 29.34], [1.94, 9.03, 30.24], [0.44, 5.53, 30.24], [3.57, 1.97, 0.23], [3.57, 5.47, 0.23], [1.02, 0.33, 30.48], [1.36, -3.17, 30.48], [3.57, 8.96, 0.23], [3.57, 12.46, 0.23], [1.02, 7.33, 30.48], [1.36, 3.83, 30.48], [4.29, 1.84, 2.05], [2.85, 5.34, 2.05], [0.48, 4.1, 3.0], [1.9, 0.6, 3.0], [4.51, -0.42, 3.76], [2.64, 3.08, 3.76], [0.46, 2.11, 4.56], [1.92, 5.61, 4.56], [2.85, 0.85, 5.53], [4.3, 4.34, 5.53], [0.27, -0.14, 6.29], [2.12, 3.36, 6.3], [4.3, 2.36, 7.1], [2.85, 5.85, 7.1], [0.46, 4.59, 8.09], [1.93, 1.11, 8.07], [4.5, 0.11, 8.86], [2.65, 3.61, 8.86], [1.93, -0.88, 9.64], [0.47, 2.61, 9.69], [4.31, 4.84, 10.6], [2.85, 1.36, 10.63], [0.3, 0.33, 11.37], [2.13, 3.88, 11.44], [4.29, 2.9, 12.18], [2.9, -0.6, 12.17], [0.5, 5.13, 13.18], [1.94, 1.65, 13.15], [2.6, 4.1, 14.18], [4.55, 0.68, 14.03], [1.88, -0.36, 14.56], [0.37, 3.01, 14.63], [2.86, 1.59, 15.82], [4.32, 5.13, 15.79], [2.09, -1.24, 16.7], [0.31, 2.38, 16.91], [2.9, 3.49, 17.37], [4.36, 0.05, 17.34], [1.99, 1.19, 18.43], [0.56, 4.68, 18.41], [4.52, 2.21, 19.24], [2.58, -1.18, 19.35], [0.43, -0.28, 19.98], [1.98, 3.21, 20.0], [4.29, 4.47, 21.01], [2.85, 0.98, 21.03], [0.28, 1.96, 21.81], [2.12, -1.54, 21.82], [2.84, 2.95, 22.56], [4.31, -0.56, 22.56], [1.92, 0.71, 23.56], [0.45, 4.21, 23.51], [4.49, 1.71, 24.33], [2.64, -1.78, 24.36], [0.44, -0.8, 25.1], [1.92, 2.7, 25.1], [4.3, 3.95, 26.11], [2.83, 0.45, 26.11], [0.27, 1.44, 26.86], [2.11, -2.06, 26.86], [2.82, 2.44, 27.66], [4.32, -1.06, 27.66], [4.29, 8.83, 2.05], [2.85, 12.33, 2.05], [0.48, 11.1, 3.0], [1.9, 7.6, 3.0], [4.51, 6.58, 3.76], [2.64, 10.08, 3.76], [0.46, 9.1, 4.56], [1.92, 12.6, 4.56], [2.85, 7.84, 5.53], [4.3, 11.34, 5.53], [0.27, 6.85, 6.3], [2.12, 10.35, 6.3], [4.3, 9.36, 7.1], [2.85, 12.86, 7.1], [0.46, 11.6, 8.07], [1.92, 8.09, 8.06], [4.52, 7.1, 8.81], [2.65, 10.62, 8.82], [1.9, 6.09, 9.62], [0.48, 9.61, 9.64], [4.32, 11.84, 10.65], [2.87, 8.34, 10.51], [0.3, 7.41, 11.42], [2.15, 10.89, 11.38], [4.29, 9.78, 12.3], [2.83, 6.35, 12.16], [0.45, 12.16, 13.13], [2.09, 8.71, 13.06], [2.72, 11.09, 13.94], [4.42, 7.67, 14.1], [1.92, 6.8, 14.61], [0.54, 10.2, 14.55], [2.85, 8.92, 15.63], [4.41, 12.15, 15.73], [2.14, 5.88, 16.71], [0.32, 9.4, 16.71], [2.91, 10.45, 17.58], [4.31, 7.01, 17.34], [1.97, 8.21, 18.4], [0.46, 11.72, 18.43], [4.53, 9.22, 19.35], [2.67, 5.74, 19.24], [0.44, 6.7, 19.96], [1.96, 10.25, 19.98], [4.28, 11.48, 20.8], [2.83, 7.97, 21.0], [0.28, 8.96, 21.78], [2.11, 5.47, 21.78], [2.85, 9.97, 22.56], [4.3, 6.45, 22.56], [1.92, 7.7, 23.54], [0.46, 11.2, 23.55], [4.49, 8.71, 24.34], [2.64, 5.2, 24.33], [0.45, 6.19, 25.09], [1.93, 9.69, 25.1], [4.3, 10.94, 26.1], [2.83, 7.44, 26.11], [0.27, 8.44, 26.86], [2.11, 4.94, 26.86], [2.82, 9.44, 27.66], [4.32, 5.94, 27.66], [3.57, 0.16, 2.31], [3.57, 3.66, 2.31], [1.19, 2.29, 2.67], [1.19, 5.79, 2.67], [1.2, 0.42, 4.77], [1.19, 3.92, 4.77], [3.58, 2.52, 5.24], [3.57, 6.02, 5.24], [3.58, 0.67, 7.31], [3.57, 4.16, 7.31], [1.2, -0.72, 7.75], [1.19, 2.79, 7.76], [1.2, 4.4, 9.86], [1.22, 0.93, 9.83], [3.58, -0.44, 10.32], [3.59, 3.02, 10.32], [3.58, 4.68, 12.4], [3.61, 1.2, 12.46], [1.25, -0.22, 12.82], [1.24, 3.35, 12.92], [1.27, 5.17, 15.01], [1.33, 1.42, 14.9], [3.73, 3.34, 15.58], [3.38, -0.31, 15.79], [3.63, 1.66, 17.72], [3.98, -3.51, 16.09], [1.24, -0.52, 18.15], [1.34, 2.97, 18.26], [1.2, 1.37, 20.35], [1.15, -2.08, 20.36], [3.6, 2.77, 20.8], [3.58, -0.68, 20.86], [3.56, 1.15, 22.89], [3.54, -2.35, 22.92], [1.19, 2.52, 23.34], [1.18, -0.98, 23.35], [1.19, 0.87, 25.4], [1.19, -2.63, 25.41], [3.57, 2.26, 25.88], [3.57, -1.24, 25.89], [3.58, -2.87, 27.95], [3.56, 0.63, 27.95], [1.18, 1.97, 28.39], [1.2, -1.53, 28.39], [3.57, 7.16, 2.31], [3.57, 10.66, 2.31], [1.19, 9.29, 2.67], [1.19, 12.79, 2.67], [1.2, 7.42, 4.77], [1.19, 10.92, 4.77], [3.58, 9.52, 5.24], [3.57, 13.02, 5.24], [3.57, 7.67, 7.29], [3.57, 11.17, 7.29], [1.19, 6.26, 7.76], [1.19, 9.77, 7.75], [1.2, 11.42, 9.82], [1.18, 7.92, 9.82], [3.58, 6.43, 10.16], [3.56, 10.06, 10.26], [3.61, 11.75, 12.4], [3.57, 8.0, 12.11], [1.18, 6.85, 12.9], [1.17, 10.38, 12.82], [1.2, 12.01, 15.01], [1.07, 8.56, 15.12], [3.51, 9.41, 13.99], [3.46, 6.8, 15.6], [3.68, 8.6, 17.93], [3.57, 5.17, 17.74], [1.17, 6.52, 18.15], [1.17, 10.0, 18.23], [1.19, 8.36, 20.31], [1.26, 4.9, 20.3], [3.58, 9.74, 20.86], [3.57, 6.28, 20.79], [3.58, 8.12, 22.9], [3.57, 4.63, 22.87], [1.19, 9.51, 23.33], [1.2, 6.01, 23.33], [1.19, 7.87, 25.4], [1.19, 4.38, 25.4], [3.57, 9.26, 25.88], [3.56, 5.76, 25.87], [3.58, 4.13, 27.95], [3.56, 7.62, 27.95], [1.18, 8.97, 28.39], [1.2, 5.47, 28.39], [-1.16, 4.74, 18.53]]}, "notes_on_the_results": {"doubts": ["For the Al interstitial, at the boundary: the two grains differ in potential, which draws its charge to one side, and which a real boundary's space charge would partly screen."]}, "run_times": ["search for forms and paths on the learned potential PET-MAD (241 atoms): 5,455 s on 16 vCPUs (Intel Xeon).", "r²SCAN relaxations of forms, paths and saddles in the DFT code, 127 runs (241 to 271 atoms): 133 to 10,114 s each on 8 vCPUs (AMD EPYC, Intel Xeon).", "search for forms and paths on the learned potential PET-MAD, 11 runs (241 to 271 atoms): 2 to 2,093 s each on 8 vCPUs (AMD EPYC, Intel Xeon).", "r²SCAN single point, with a search for lower electronic states, in the DFT code, 27 runs (240 to 271 atoms): 257 to 1,095 s each on 8 vCPUs (AMD EPYC, AMD EPYC 9755, Intel Xeon).", "HSE06 stresses of the perfect crystal, for its lattice, in the DFT code (10 atoms): 20 s on 16 vCPUs (AMD EPYC).", "HSE06 single point, with a search for lower electronic states, in the DFT code, 6 runs (241 to 271 atoms): 28 to 36 s each on one H100.", "r²SCAN electronic permittivity of the perfect crystal (10 atoms): 19 s on 16 vCPUs (AMD EPYC).", "DD-PBE0 stresses of the perfect crystal, for its lattice, in the DFT code (10 atoms): 20 s on 16 vCPUs (AMD EPYC).", "DD-PBE0 single point, with a search for lower electronic states, in the DFT code, 6 runs (241 to 271 atoms): 39 to 54 s each on one H100.", "PBEsol stresses of the perfect crystal, for its lattice, in the DFT code (10 atoms): 5 s on 16 vCPUs (AMD EPYC).", "PBEsol single point, with a search for lower electronic states, in the DFT code, 8 runs (240 to 271 atoms): 216 to 661 s each on 8 vCPUs (AMD EPYC, Intel Xeon).", "HSE06 single point, with a search for lower electronic states, in the DFT code, 2 runs (240 to 270 atoms): 27 to 28 s each on one H200.", "DD-PBE0 single point, with a search for lower electronic states, in the DFT code, 2 runs (240 to 270 atoms): 36 to 42 s each on one H200.", "r²SCAN band edges of the perfect crystal (10 atoms): 4 s on 16 vCPUs (AMD EPYC).", "HSE06 band edges of the perfect crystal (10 atoms): 11 s on 16 vCPUs (AMD EPYC).", "DD-PBE0 band edges of the perfect crystal (10 atoms): 11 s on 16 vCPUs (AMD EPYC).", "PBEsol band edges of the perfect crystal (10 atoms): 4 s on 16 vCPUs (AMD EPYC)."]}